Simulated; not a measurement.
{"formula": "RaF4", "space_group": "R-3m", "property": "band gap", "method": {"name": "HSE06, without phonons or spin–orbit coupling, but for the values that name the coupling", "program": "dft", "known_error": "In our tests on 150 semiconductors to which it gave 1 to 4 eV, HSE06 missed the measured gap by 0.3 eV on average, and was up to about 1 eV too narrow in ionic ones."}, "notes": ["HSE06's band edges were sought on its k-mesh, at points where the ground state's bands lie at or near their edges, and where its own levels pointed to a narrower gap. So a place that symmetry doesn't fix is usually taken from those bands, and is only rough.", "The change that spin–orbit coupling makes to the gap is from HSE06 made self-consistent with it.", "In our tests on 16 gaps under 4 eV, HSE06 with the coupling was 0.2 eV narrower than measured on average, and it can be 1 eV narrower in an ionic crystal.", "Coordinates of k are in the reciprocal axes of the conventional cell.", "The remaining notes are on the crystal's structure and ground state.", "Nearly all the compounds of Ra from which the hull is built are copies of like elements' compounds, so a missing competing phase is likelier than usual."], "structure": {"cell": {"a": 4.819, "c": 11.241}, "sites": [["Ra", "3a", 0, 0, 0], ["F", "6c", 0, 0, 0.2455], ["F", "6c", 0, 0, 0.4284]], "relaxed_in": "r²SCAN", "starting_structure": "a guess, made by putting other elements into another crystal's structure, with its cell estimated from like compounds, by learned potentials and a fit to DFT's volumes"}, "values": {"band_gap_eV": 2.98, "gap_type": "indirect, but nearly direct", "valence_top_at": "zone-boundary point k = (0.5, 0, 0.5)", "conduction_bottom_at": "near k = (0, 0.08, 0.56)", "least_direct_gap_eV": 3.0, "least_direct_gap_at": "zone-boundary point k = (0.5, 0, 0.5)", "band_gap_with_spin_orbit_eV": 2.92, "least_direct_gap_with_spin_orbit_eV": 2.93}, "ground_state": {"method": "r²SCAN", "program": "dft", "energy_above_hull_meV_per_atom": 0, "band_gap_eV": 1.99, "band_gap_with_spin_orbit_eV": 1.94, "magnetic_order": "none"}, "notes_on_the_results": {"notes": ["The remaining notes are on the crystal's structure and ground state.", "The crystal's relaxation began in space group P-1 with 10 atoms in the primitive cell, and ended within 0.03 Å of the higher symmetry of space group R-3m."]}, "run_times": {"this_property": ["HSE06 single point with band energies, 2 runs (5 atoms): 8 s (4×4×4 k-mesh, bands at 1 k-point) and 12 s (5×5×5 k-mesh, bands at 10 k-points) on 16 vCPUs (Intel Xeon).", "HSE06+SOC single point with band energies (5 atoms, 4×4×4 k-mesh, bands at 1 k-point): 2.1 min on 16 vCPUs (Intel Xeon).", "Together these used 38 vCPU-minutes."]}}